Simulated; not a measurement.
{"reaction": "SiH2(CH3)(N(CH3)2) + AlH3 → SiH3N(CH3)2 + AlH2(CH3)", "what": "Exchange of ligands in the gas: CH3 on Si changes places with H on the Al of AlH3.", "about": "One reaction of two uncharged molecules in the gas. The first is a precursor for atomic layer or chemical vapour deposition, a fragment of one or the product of its earlier exchanges, and the other a co-reactant, etchant, by-product or radical that it may meet. Such reactions run where doses overlap, and are only analogues of those on a surface. The reaction was listed by rule, so the same pair may react faster in another way, and its molecules may never have been made. Each is taken as a monomer, though some, such as BH3 and many of Al's, dimerise. Formulas show which atoms are joined, and no multiple bonds.", "method": {"program": "PySCF 2.15.1, in Gaussian basis sets with density fitting. Elements beyond Kr have scalar-relativistic core potentials, and lighter ones no relativity.", "search": "The learned potential OrbMol-v2 searched each molecule's shapes, conformers and spins. It sought the path from random guesses with the bonds half made, and by drawing the free molecules together, and followed each saddle down on both sides. Isomers of one complex are taken to interconvert freely.", "structures": "The lowest few forms of each molecule and the lowest path's saddles were relaxed in ωB97X-D3(BJ), in def2-TZVP with def2-SVP on C and H. So were that path's intermediates, and the reactants' complex and the deepest one where the potential binds them by over 34 kJ/mol, in one whole spin. That functional also gave the harmonic vibrations (by finite differences), the dipoles, the Mayer bond orders and the Hirshfeld charges, whose free atoms are spherical, spin-restricted Hartree–Fock ones.", "energies": "Single points on those structures in def2-TZVPD, with no counterpoise correction. ωB97M-V is the main method, and each molecule has the spin that is lowest in it. Open shells are unrestricted, and so is a singlet saddle, pair's complex or molecule with a partly filled d shell, where ωB97X-D3(BJ) finds that lower. Those states were tested for stability only in that functional, from which the others start. The d⁰ molecules of Cr, Ru and Os were tested too, unless a doubt says otherwise, but are taken as open shells only where all four functionals prefer that by 8 kJ/mol or more, since exact exchange favours it. Other singlet molecules are restricted and untested. r²SCAN has no exact exchange, and usually puts barriers too low. Spin–orbit coupling is left out, but for the levels of free O, OH and halogen atoms, which are from separate first-order PBE0 runs in our DFT code.", "CCSD(T)": "On restricted Hartree–Fock orbitals with a frozen core, in def2-TZVPP, plus MP2's change on going to def2-QZVPP. It isn't extrapolated to a complete basis. Transition metals' outer s and p shells, and the d shells of Ga to Br and In to I, are correlated in these valence bases with no counterpoise correction, which overbinds their saddles and complexes (by up to 26 kJ/mol, or 39%, in a few tests in MP2).", "thermal_terms": "Ideal gases at 1 bar, of rigid rotors with unscaled harmonic vibrations, each in one conformer. The entropy of modes under about 100 cm⁻¹ is damped by Grimme's formula. All the methods share these terms.", "rates": "Transition-state theory from the free reactants over each saddle, with Eckart's tunnelling. That is in series with their meeting, as hard spheres 5 Å across, and with the products' parting, by detailed balance with such a meeting (or for a single product, with its falling apart at kT/h). They're forward rates, in the limit of high pressure, with any complex in a steady state. An error of 10 kJ/mol changes one eightfold at 300 °C. The shared entropies' error can be tenfold too, and isn't in the spread."}, "known_errors": ["Against measurements on small molecules, ωB97M-V missed three of our five marks. Its reaction enthalpies are off by 7 kJ/mol on average (8%) in 27 cases with no transition metal, which passed, and by 20 (24%) in 14 with one, which missed. Its 16 rates of abstraction are off threefold on average, which passed. Its 12 other rates are off twentyfold, and their changes between like cases by 106%, which missed. The worst are its only two of transition metals: Ti(NMe2)4 with NH3 is ten million times too slow, for no known reason, and Fe(CO)4 with H2, which changes spin, 20,000 times too fast. Its 20 activation energies are off by 7 kJ/mol (42%), which missed. In that order CCSD(T), which lacks that Ti case, is off by 6%, 16%, elevenfold, eightfold and 21%. Four more cases have no calculated rate. Nearly all the rates are of silanes and germanes, and none is of Mo, W, Ru, Rh or Ir, nor of an exchange between centres, a silylation, an addition to an oxo or a transfer of O.", "In 47 random cases with a rate, most of them small, a separate search from other random starts gave one over ten times higher in 1 (2%), by 300,000 times, and over ten times lower in 2.", "DFT refines only the potential's lowest saddle for a stage, unless that fails. "], "molecules": {"SiH2(CH3)(N(CH3)2)": {"spin": "singlet", "reacting_bonds": ["Si–C 1.87 Å, order 1.10"], "charges_e": ["Si +0.36"], "dipole_D": 1.14, "symmetry_number": 1}, "AlH3": {"spin": "singlet", "reacting_bonds": ["Al–H 1.59 Å, order 0.95"], "charges_e": ["Al +0.49"], "dipole_D": 0.0, "symmetry_number": 6}, "SiH3N(CH3)2": {"spin": "singlet", "reacting_bonds": ["Si–H 1.49 Å, order 0.95"], "charges_e": ["Si +0.34"], "dipole_D": 1.06, "symmetry_number": 1}, "AlH2(CH3)": {"spin": "singlet", "reacting_bonds": ["Al–C 1.95 Å, order 1.07"], "charges_e": ["Al +0.52"], "dipole_D": 0.82, "symmetry_number": 2}}, "reaction_enthalpy_at_298_K_kJ_mol": {"ωB97M-V": 2.8, "PW6B95-D3(BJ)": 1.2, "PBE0-D3(BJ)": 2.5, "r²SCAN-D4": 0.8, "CCSD(T)": 2.6, "range": "2.0 kJ/mol, of values near zero", "signs": "too near zero to tell"}, "of_which_zero_point_kJ_mol": 1.4, "reaction_entropy_at_298_K_J_mol_K": 29.6, "ωB97M-V_reaction_free_energy_at_1_bar_kJ_mol": {"100 °C": -8.3, "200 °C": -11.3, "300 °C": -14.3, "400 °C": -17.3}, "paths": [{"whole_spin": "singlet", "tries": 176, "path": "The lowest found. A lower one may exist.", "stages": [{"saddle_between": "the reactants' complex and the products' complex, by descents on the potential, whose saddle is like this one", "imaginary_mode_cm-1": "185i", "enthalpy_over_the_free_reactants_at_298_K_kJ_mol": {"ωB97M-V": 55.9, "PW6B95-D3(BJ)": 42.3, "PBE0-D3(BJ)": 39.2, "r²SCAN-D4": 37.1, "CCSD(T)": 56.0, "range": "18.9 kJ/mol, 41% of their mean size", "signs": "agree"}, "of_which_zero_point_kJ_mol": 16.4, "entropy_at_298_K_J_mol_K": -165.7, "parting": ["Si–C 2.29 Å, order 0.49", "Al–H 1.67 Å, order 0.44"], "forming": ["Si–H 1.67 Å, order 0.42", "Al–C 2.06 Å, order 0.66"], "other_bonds_between_the_two": ["Si–Al 2.61 Å, order 0.29"], "charge_on_the_first_reactants_atoms_e": 0.06, "structure_Å": "C 0.00 0.00 0.00; H 0.63 0.15 0.89; H -0.56 0.96 -0.09; H 0.63 -0.05 -0.90; Si 0.09 -2.24 0.48; H -0.11 -2.20 1.95; H 1.53 -1.91 0.27; N 0.08 -3.70 -0.44; C 1.30 -4.27 -0.97; H 1.57 -5.21 -0.46; H 2.14 -3.56 -0.86; H 1.19 -4.49 -2.05; C -1.06 -4.57 -0.64; H -1.99 -4.09 -0.29; H -1.18 -4.82 -1.71; H -0.95 -5.52 -0.08; Al -1.94 -0.68 -0.04; H -2.72 -0.18 1.25; H -1.56 -2.28 0.26; H -2.48 -0.60 -1.53"}], "lowest_complexes_found": [{"what": "the reactants' complex", "enthalpy_over_the_free_reactants_at_298_K_kJ_mol": {"ωB97M-V": -120.6, "PW6B95-D3(BJ)": -118.8, "PBE0-D3(BJ)": -120.5, "r²SCAN-D4": -123.1, "range": "4.3 kJ/mol, 4% of their mean size", "signs": "agree"}, "entropy_at_298_K_J_mol_K": -160.0, "parting": ["Si–C 1.85 Å, order 1.15", "Al–H 1.61 Å, order 0.94"], "forming": ["Si–H 3.08 Å, order 0.02", "Al–C 3.48 Å, order 0.00"], "other_bonds_between_the_two": ["N–Al 2.04 Å, order 0.50"], "charge_on_the_first_reactants_atoms_e": 0.31}]}], "rates": {"°C": [100, 200, 300, 400], "log10_rate_constant_cm3_per_molecule_and_s": {"ωB97M-V": [-22.9, -21.1, -19.8, -19.0], "PW6B95-D3(BJ)": [-21.0, -19.6, -18.6, -17.9], "PBE0-D3(BJ)": [-20.5, -19.2, -18.3, -17.7], "r²SCAN-D4": [-20.2, -19.0, -18.1, -17.5], "CCSD(T)": [-22.9, -21.1, -19.8, -19.0], "range": [2.7, 2.1, 1.7, 1.5]}, "ωB97M-V_log10_chance_per_collision": [-13.6, -11.8, -10.6, -9.8], "ωB97M-V_limited_at_300_°C_by": "a saddle", "ωB97M-V_tunnelling_factor_at_the_highest_saddle": [1.0, 1.0, 1.0, 1.0]}, "run_times": ["search over shapes, conformers and spins, with the learned potential OrbMol-v2, 4 runs (4 to 16 atoms): 13 to 32 s each on 4 vCPUs (AMD EPYC, Intel Xeon).", "ωB97X-D3(BJ) relaxations and vibrations, and single points in four functionals, in PySCF (16 atoms): 295 s on 8 vCPUs (AMD EPYC).", "ωB97X-D3(BJ) relaxations and vibrations, and single points in four functionals, in PySCF, 3 runs (4 to 13 atoms): 15 to 245 s each on 4 vCPUs (AMD EPYC).", "search for a reaction's path, with the learned potential OrbMol-v2, 2 runs (20 atoms): 630 to 758 s each on 16 vCPUs (AMD EPYC, Intel Xeon).", "ωB97X-D3(BJ) saddle search and vibrations, and single points in four functionals, in PySCF (20 atoms): 574 s on 8 vCPUs (AMD EPYC).", "ωB97X-D3(BJ) relaxation of a complex, its vibrations, and single points in four functionals, in PySCF (20 atoms): 1,098 s on 8 vCPUs (AMD EPYC).", "CCSD(T) in a triple-zeta basis, and MP2 in that and a quadruple-zeta one, in PySCF, 2 runs (16 to 20 atoms): 469 to 2,520 s each on 16 vCPUs (AMD EPYC).", "CCSD(T) in a triple-zeta basis, and MP2 in that and a quadruple-zeta one, in PySCF, 2 runs (4 to 7 atoms): 7 to 32 s each on 4 vCPUs (AMD EPYC).", "CCSD(T) in a triple-zeta basis, and MP2 in that and a quadruple-zeta one, in PySCF (13 atoms): 349 s on 8 vCPUs (AMD EPYC)."]}